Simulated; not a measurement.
{"series": "Ordered monolayers: R = phenyl; Si(100)-(2×1), with one H on each dimer atom; 3.38 molecules per nm²", "what_changes": "the head", "about": "These values are gathered from the members' own records, and the series may have further members that aren't given here. A pair of members is compared in the methods that have both. The methods disagree on it if two put it in opposite orders, each by more than any stated margin, and it's otherwise too close to tell if one is within that margin. Signs are counted likewise. A percentage is null where the mean size is within the margin. Agreement between methods doesn't show that they're right.", "quantities": [{"quantity": "the energy of the equation, per molecule, in eV", "methods_and_checks": ["Plane-wave PAW DFT in VASP 6.6.1, at 0 K with no vibrations. rev-vdW-DF2 relaxed the structures, and r²SCAN+rVV10, optB88-vdW and BEEF-vdW are single points on those. These calculations missed our marks against measured monolayers, as their changes of work function are off by 69 to 87%, mostly too negative, and their energies are unchecked. A second, harder search of 55 random layers found a packing over 0.1 eV lower for 3 of them, by up to 0.3 eV (16%). It moved their changes of work function, which depend strongly on the packing, by about 0.14 eV (12%) on average, and by up to 1.6 eV."], "members": [{"member": "Si–H* + R–CH=CH₂ → Si–CH₂CH₂R*", "rev-vdW-DF2": -1.6, "r²SCAN+rVV10": -1.67, "optB88-vdW": -1.7, "BEEF-vdW": -1.42}, {"member": "Si–H* + R–C≡CH → Si–CH=CHR*", "rev-vdW-DF2": -2.43, "r²SCAN+rVV10": -2.54, "optB88-vdW": -2.54, "BEEF-vdW": -2.15}], "agreement": {"margin": 0.1, "all methods": {"on_each_member's_sign": {"agree": 2, "disagree": 0}, "on_each_pair's_order": {"agree": 1, "disagree": 0}}, "r²SCAN+rVV10 against rev-vdW-DF2": {"on_each_member's_sign": {"agree": 2, "disagree": 0}, "on_each_pair's_order": {"agree": 1, "disagree": 0}, "mean_difference": -0.09, "mean_absolute_difference_as_percent_of_the_mean_size": 4.5, "mean_absolute_difference_in_changes_between_members_as_percent_of_their_mean_size": 4.8}, "optB88-vdW against rev-vdW-DF2": {"on_each_member's_sign": {"agree": 2, "disagree": 0}, "on_each_pair's_order": {"agree": 1, "disagree": 0}, "mean_difference": -0.105, "mean_absolute_difference_as_percent_of_the_mean_size": 5.2, "mean_absolute_difference_in_changes_between_members_as_percent_of_their_mean_size": 1.2}, "BEEF-vdW against rev-vdW-DF2": {"on_each_member's_sign": {"agree": 2, "disagree": 0}, "on_each_pair's_order": {"agree": 1, "disagree": 0}, "mean_difference": 0.23, "mean_absolute_difference_as_percent_of_the_mean_size": 11.4, "mean_absolute_difference_in_changes_between_members_as_percent_of_their_mean_size": 12.0}}}, {"quantity": "the change of work function, in eV", "methods_and_checks": ["Plane-wave PAW DFT in VASP 6.6.1, at 0 K with no vibrations. rev-vdW-DF2 relaxed the structures, and r²SCAN+rVV10, optB88-vdW and BEEF-vdW are single points on those. These calculations missed our marks against measured monolayers, as their changes of work function are off by 69 to 87%, mostly too negative, and their energies are unchecked. A second, harder search of 55 random layers found a packing over 0.1 eV lower for 3 of them, by up to 0.3 eV (16%). It moved their changes of work function, which depend strongly on the packing, by about 0.14 eV (12%) on average, and by up to 1.6 eV."], "members": [{"member": "Si–H* + R–CH=CH₂ → Si–CH₂CH₂R*", "rev-vdW-DF2": -0.48, "r²SCAN+rVV10": -0.47, "optB88-vdW": -0.48, "BEEF-vdW": -0.47}, {"member": "Si–H* + R–C≡CH → Si–CH=CHR*", "rev-vdW-DF2": -0.88, "r²SCAN+rVV10": -0.9, "optB88-vdW": -0.88, "BEEF-vdW": -0.88}], "agreement": {"margin": 0.3, "all methods": {"on_each_member's_sign": {"agree": 2, "disagree": 0}, "on_each_pair's_order": {"agree": 1, "disagree": 0}}, "r²SCAN+rVV10 against rev-vdW-DF2": {"on_each_member's_sign": {"agree": 2, "disagree": 0}, "on_each_pair's_order": {"agree": 1, "disagree": 0}, "mean_difference": -0.005, "mean_absolute_difference_as_percent_of_the_mean_size": 2.2, "mean_absolute_difference_in_changes_between_members_as_percent_of_their_mean_size": 7.5}, "optB88-vdW against rev-vdW-DF2": {"on_each_member's_sign": {"agree": 2, "disagree": 0}, "on_each_pair's_order": {"agree": 1, "disagree": 0}, "mean_difference": 0.0, "mean_absolute_difference_as_percent_of_the_mean_size": 0.0, "mean_absolute_difference_in_changes_between_members_as_percent_of_their_mean_size": 0.0}, "BEEF-vdW against rev-vdW-DF2": {"on_each_member's_sign": {"agree": 2, "disagree": 0}, "on_each_pair's_order": {"agree": 1, "disagree": 0}, "mean_difference": 0.005, "mean_absolute_difference_as_percent_of_the_mean_size": 0.7, "mean_absolute_difference_in_changes_between_members_as_percent_of_their_mean_size": 2.5}}}]}